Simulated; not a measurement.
{"formula": "PaUS4", "space_group": "I4_1/amd", "property": "orbital make-up of the electronic states", "method": {"name": "r²SCAN, with Löwdin's projections of the states", "program": "our DFT code", "known_error": "In our tests on 61 crystals, our DFT code and VASP agreed within 0.05 eV on a centre and 1 point on a share nine times in ten, but another choice of orbitals often changes a share by 10 to 60% of itself, and typically moves a centre by 0.1 eV, or by 0.3 for an early metal's d and 0.7 for a metal's p."}, "notes": ["Our DFT code projects the states on free atoms' orbitals, made orthogonal by Löwdin's method, and our own script averages over energy, so counts and shares are approximate.", "A shell's centre is the mean energy of the middle 80% of its filled states, over all its element's atoms, and its marks are the means around their 10% and 90% points. Its count includes its share of the bonds, so a formally empty shell has one too.", "Energies are from the Fermi level, and states are counted down to −12 eV, or −17 for Pa 6d, U 6d and S 3p. A shell may have gaps between its marks, so its centre is a mean and needn't be a level. Weight in a distant band can pull a mark far out, and the centre too.", "In reality the 5f states of Pa and U are much changed by spin–orbit coupling and by correlation, which are left out, so their figures are only a rough guide.", "Densities of states are of both spins, and are converged to about 5%, except beside narrow peaks and in dips. Those at the Fermi level are averaged over about 0.1 eV, so beside a steep edge they take in its tail.", "The rest of the states lies in shells that aren't named, such as most elements' outer s, or in no orbital, as between the atoms. Most metals' empty p shells aren't projected on, so their neighbours' counts and shares take in part of that weight.", "The d shells of Pa and U are wide enough to take in part of the neighbours' states, so their weight in the filled states and at the Fermi level can be too high.", "The remaining notes are on the crystal's structure and ground state.", "Few compounds of Pa have been made, so a missing competing phase is likelier than usual.", "A partly filled 5f shell has several states in r²SCAN, and a calculation can end in one that is up to 0.1 eV per atom above the lowest, with another gap and another ranking of the magnetic orders.", "The ground state's moments on protactinium and uranium are the spins alone, without the orbital moments that spin–orbit coupling brings. The real moments on protactinium and uranium, and their order, may be quite different, or they may vanish.", "r²SCAN puts the filled 5f levels of protactinium and uranium too high and the empty ones too low, which can close a gap, and then makes its magnetic order unreliable.", "r²SCAN can give a metal moments that are too large, or that the real one lacks, and can choose the wrong order."], "values": {"filled_shells": {"Pa 6d": {"electrons_per_atom": 2.5, "centre_eV": null, "lower_mark_eV": null, "upper_mark_eV": -2.6}, "Pa 5f": {"electrons_per_atom": 1.7, "centre_eV": -2.26, "lower_mark_eV": -4.2, "upper_mark_eV": -0.2}, "U 6d": {"electrons_per_atom": 2.1, "centre_eV": null, "lower_mark_eV": null, "upper_mark_eV": -2.4}, "U 5f": {"electrons_per_atom": 3.1, "centre_eV": -0.56, "lower_mark_eV": -2.9, "upper_mark_eV": -0.1}, "S 3p": {"electrons_per_atom": 4.4, "centre_eV": -3.72, "lower_mark_eV": -5.3, "upper_mark_eV": -2.1}}, "states_at_the_fermi_level_per_eV_per_atom": 0.57, "mean_states_per_eV_per_atom_in_ranges_from_the_fermi_level": {"−1.5 to 0 eV": 0.33, "−0.3 to 0 eV": 1.45, "0 to 0.3 eV": 0.66, "0 to 1.5 eV": 1.62}, "shares_at_the_fermi_level_percent": {"U 5f": 54, "Pa 5f": 37, "S 3p": 4, "U 6d": 2, "Pa 6d": 1, "the rest": 1}, "states_at_the_fermi_level_per_eV_per_atom_of_its_element": {"Pa 6d": 0.044, "Pa 5f": 1.28, "U 6d": 0.076, "U 5f": 1.84, "S 3p": 0.035}}, "structure": {"origin_choice": 2, "cell": {"a": 6.538, "c": 13.036}, "sites": [["Pa", "4a", 0, 0.75, 0.125], ["U", "4b", 0, 0.25, 0.375], ["S", "16f", 0.2425, 0, 0]], "relaxed_in": "r²SCAN", "starting_structure": "a guess, made by putting other elements into another crystal's structure, and relaxing or resizing it with learned potentials"}, "ground_state": {"method": "r²SCAN", "program": "our DFT code", "energy_above_hull_meV_per_atom": 0, "magnetic_order": "ferromagnetic"}, "notes_on_the_results": {"notes": ["Part of Pa 6d lies far down, among the s bands, which pull its lower mark down to −13.4 eV, and can pull its centre too, which comes out at −6.05 eV, so neither is given as a value.", "Part of U 6d lies far down, among the s bands, which pull its lower mark down to −13.3 eV, and can pull its centre too, which comes out at −5.73 eV, so neither is given as a value.", "Within 1.5 eV of the Fermi level the density of states, per eV and atom and averaged over about 0.1 eV, is highest (2.93) at +0.85 eV. It stays above half of that from +0.43 to +1.13 eV. Unaveraged, it is under 0.002, as in a gap or a very light band, from about −1.68 to −0.43 eV.", "The remaining notes are on the crystal's structure and ground state.", "Spin–orbit coupling takes the ground state's density of states at the Fermi level from 0.57 to 0.70 per eV per atom."]}, "run_times": {"this_property": ["Our DFT code, r²SCAN single point with density of states (12 atoms, 6×6×6 k-mesh, 11×11×11 k-mesh for the density of states, spin-polarised): 4.8 min on 16 vCPUs (Intel Xeon)."]}}